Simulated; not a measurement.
{"material": "R-3m RbPrSe₂(10-11) on F-43m CdS(110)", "family": "junctions of semiconductors and insulators", "design": {"substrate": "CdS F-43m", "film": "RbPrSe2", "fit": 1}, "method": "One abrupt interface between two stoichiometric slabs in vacuum, at 0 K, with the film strained to the substrate. Indices are on the axes of each space group's standard setting. Each crystal was relaxed beforehand in r²SCAN+rVV10 in VASP. The learned potential PET-MAD ranked its faces and endings, and with D3 chose the arrangement, and but for magnetic metals and some other magnets set the film's thinning and inner displacements and each slab's far face, which DFT holds as they are. r²SCAN+rVV10 in our DFT code (PAW, 480 eV, dipole correction) relaxed up to 6 Å on each side of the interface, and the same atoms of each slab alone, for up to three pairs of endings. The values are those of the pair with the highest work of separation less the cost of its two cuts, which is the potential's less what the bare slabs gain in DFT. Band edges are those of the unstrained bulk crystals in HSE06, plus any spin–orbit shift from r²SCAN in VASP, lined up by the atoms' potentials in each slab's middle, and followed to the interface along any field there.", "check_against_measurements": {"summary": "The valence offsets were compared with published measurements on 103 pairs, whatever face was measured, and the conduction offsets on 40, many of them derived from measured gaps. They were 0.91 and 0.93 eV off (root mean square). Half of the valence offsets were within 0.38 eV, but 19 missed by over 1 eV, and the worst by 3.9 eV. Sorted afterwards, those with a face that is said to be made neutral by a partly filled plane, or with a warning of a field, did no better than predicting no change, and those with a gap of over 6 eV were about 1.2 eV off. The work and the dipole are unchecked. About a fifth of the library was added after this comparison: most of its magnets, ordered alloys and semimetals, every crystal of over 24 atoms, and those with Pr, Nd or a noble gas.", "properties": {"valence offset": {"bar": "missed, with a mean error in a change of 0.92 eV, against a bar of 0.35 and 1.76 for predicting no change", "least_change_taken_as_resolved": "0.95 eV"}, "conduction offset": {"bar": "missed, with a mean error in a change of 0.70 eV, against a bar of 0.35 and 1.42 for predicting no change", "least_change_taken_as_resolved": "0.95 eV"}}}, "known_limit": "Our DFT code often warns that a k-mesh, which is shifted off Γ, lacks the crystal's symmetry. For 107 bulk crystals with that warning, the HSE06 gaps were within 0.1 eV of VASP's. Its effect on the slabs is untested.", "warnings": ["The 4f electrons of Pr are held in the core, as for a trivalent atom, by pslibrary's PAW files with an added f projector that was set by agreement with VASP.", "In real RbPrSe₂, 4f levels can lie inside this gap, which may then be narrower, and neither code has them.", "Nothing tests how far the two crystals would react in time, or whether this interface could be grown. Other faces, endings or oxygen contents can give very different values."], "caution": "Some of these results are doubtful; see the notes after them.", "substrate": {"formula": "CdS", "space_group": "F-43m", "lattice_lengths_A": [5.862, 5.862, 5.862], "face": "(110)", "cells_in_the_ending": 1, "outer_planes_before_relaxing": "CdS, CdS at 2.1 Å", "on_the_relaxed_bare_face": "each element's outermost atom lies at a depth of 0.0 Å for S and 0.7 Å for Cd", "hse06_gap_eV": 2.11, "r2scan_rvv10_gap_without_spin_orbit_coupling_eV": 1.5, "spin_orbit_coupling_included": true, "bare_ionisation_energy_eV": 6.69, "bare_electron_affinity_eV": 4.58}, "film": {"formula": "RbPrSe2", "space_group": "R-3m", "lattice_lengths_A": [4.378, 4.378, 23.768], "face": "(10-11)", "cells_in_the_ending": 2, "outer_planes_before_relaxing": "Rb, Se₂ at 0.9 Å, Pr₂ at 1.9 Å, Se₂ at 2.9 Å", "on_the_relaxed_bare_face": "each element's outermost atom lies at a depth of 0.0 Å for Rb, 0.9 Å for Se and 2.0 Å for Pr", "note": "The lattice lengths are the unstrained crystal's, and the bare levels the strained film's.", "hse06_gap_eV": 2.51, "r2scan_rvv10_gap_without_spin_orbit_coupling_eV": 2.19, "spin_orbit_coupling_included": true, "bare_ionisation_energy_eV": 4.74, "bare_electron_affinity_eV": 2.22}, "fit": "4 cells of RbPrSe₂(10-11) on 6 of CdS(110), with [01-1-1] along [1-10], in 145.8 Å² and 212 atoms; the film is strained by +4.5% and −0.7% in the plane and −0.9% along its normal", "values": {"valence_offset_eV": 0.55, "conduction_offset_eV": 0.95, "work_of_separation_J_per_m2": 0.44, "shortest_distance_across_A": 2.63, "interface_dipole_eV": -1.41, "alignment": "staggered (type II), with the lower conduction edge in CdS and the higher valence edge in RbPrSe₂"}, "standard_errors": {}, "definitions": {"valence_offset_eV": "The film's valence edge less the substrate's.", "conduction_offset_eV": "The film's conduction edge less the substrate's.", "work_of_separation_J_per_m2": "The energy to part the interface into two relaxed slabs, with the film still strained.", "shortest_distance_across_A": "The shortest distance between an atom of the substrate and one of the film.", "interface_dipole_eV": "How far joining raises the film's levels against the substrate's, from where a common vacuum level puts them."}, "search": ["the learned potential PET-MAD, with D3's dispersion, relaxed 32 placings, and has a work of separation of 0.48 J/m² for this one", "CdS ends, before relaxing and in one cell of its face, in CdS, CdS at 2.1 Å", "RbPrSe₂(10-11) is made neutral by a partly filled outer plane, and ends, before relaxing and in 2 cells of its face, in Rb, Se₂ at 0.9 Å, Pr₂ at 1.9 Å, Se₂ at 2.9 Å", "the potential has no spin, and was given La in place of Pr"], "other_endings": [], "bonding": "shortest distance across 2.63 Å (Se–Cd, the film's atom first); contacts within 1.17 times their covalent radii and 0.7 Å of both atoms' shortest: Se–Cd 2.1 per nm² at 2.63–2.65 Å, Pr–S 2.1 per nm² at 3.05–3.43 Å, Rb–S 3.4 per nm² at 3.14–3.60 Å, Rb–Cd 2.1 per nm² at 3.48–3.92 Å", "structure": {"cell_A": [[-8.29, 0.0, 0.0], [-4.145, -17.586, 0.0], [0.0, 0.0, 56.0]], "symbols": "Cd S Cd S Cd S Cd S Cd S Cd S Cd S Cd S Cd S Cd S Cd S Cd S Cd S Cd S Cd S Cd S Cd S Cd S Cd S Cd S Cd S Cd S Cd S Cd S Cd S Cd S Cd S Cd S Cd S Cd S Cd S Cd S Cd S Cd S Cd S Cd S Cd S Cd S Cd S Cd S Cd S Cd S Cd S Cd S Cd S Cd S Cd S Cd S Cd S Cd S Cd S Cd S Cd S Cd S Cd S Cd S Cd S Cd S Cd S Cd S Cd S Cd S Cd S Cd S Cd S Cd S Rb Se Se Pr Pr Se Se Rb Rb Se Se Pr Pr Se Se Rb Rb Se Se Pr Pr Se Se Rb Rb Se Se Pr Pr Se Se Rb Rb Se Se Pr Pr Se Se Rb Rb Se Se Pr Pr Se Se Rb Rb Se Se Pr Pr Se Se Rb Rb Se Se Pr Pr Se Se Rb Rb Se Se Pr Pr Se Se Rb Rb Se Se Pr Pr Se Se Rb", "substrate_atoms": 132, "positions_from_the_learned_potential_A": [[-8.28, -11.28, 8.22], [-6.21, -10.13, 7.57], [-6.21, -8.76, 9.67], [-8.28, -7.31, 9.84], [-8.29, -11.68, 11.9], [-6.21, -10.21, 11.81], [-6.22, -8.79, 13.91], [-8.29, -7.33, 13.91], [-8.29, -11.72, 15.98], [-6.22, -10.26, 15.98], [-6.22, -8.79, 18.06], [-8.29, -7.33, 18.06], [-8.29, -11.72, 20.13], [-6.22, -10.26, 20.13], [-6.22, -8.79, 22.2], [-8.29, -7.33, 22.2], [-8.29, -11.68, 24.22], [-6.22, -10.22, 24.25], [-6.36, -8.81, 26.36], [-8.34, -7.2, 26.63], [-8.82, -11.64, 27.73], [-6.69, -10.52, 28.12], [-8.28, -5.42, 8.22], [-6.21, -4.27, 7.57], [-6.21, -2.9, 9.67], [-8.28, -1.44, 9.84], [-8.29, -5.81, 11.9], [-6.21, -4.35, 11.81], [-6.22, -2.93, 13.91], [-8.29, -1.47, 13.91], [-8.29, -5.86, 15.98], [-6.22, -4.4, 15.98], [-6.22, -2.93, 18.06], [-8.29, -1.47, 18.06], [-8.29, -5.86, 20.13], [-6.22, -4.4, 20.13], [-6.22, -2.93, 22.2], [-8.29, -1.47, 22.2], [-8.32, -5.97, 24.36], [-6.26, -4.42, 24.29], [-6.13, -2.71, 26.14], [-8.22, -1.35, 26.33], [-7.81, -5.3, 28.41], [-5.79, -3.7, 28.44], [-4.14, -11.28, 8.22], [-10.36, -10.13, 7.57], [-2.07, -8.76, 9.67], [-4.14, -7.31, 9.84], [-4.14, -11.68, 11.9], [-10.36, -10.21, 11.81], [-2.07, -8.79, 13.91], [-4.15, -7.33, 13.91], [-4.15, -11.72, 15.98], [-10.36, -10.26, 15.98], [-2.07, -8.79, 18.06], [-4.15, -7.33, 18.06], [-4.15, -11.72, 20.13], [-10.36, -10.26, 20.13], [-2.07, -8.79, 22.2], [-4.15, -7.33, 22.2], [-4.13, -11.65, 24.22], [-10.34, -10.16, 24.4], [-2.18, -8.78, 26.59], [-4.25, -7.31, 26.42], [-4.65, -11.92, 28.44], [-2.48, -10.43, 28.62], [-4.14, -5.42, 8.22], [-2.06, -4.27, 7.57], [-2.07, -2.9, 9.67], [-4.14, -1.44, 9.84], [-4.14, -5.81, 11.9], [-2.07, -4.35, 11.81], [-2.07, -2.93, 13.91], [-4.15, -1.47, 13.91], [-4.15, -5.86, 15.98], [-2.07, -4.4, 15.98], [-2.07, -2.93, 18.06], [-4.15, -1.47, 18.06], [-4.15, -5.86, 20.13], [-2.07, -4.4, 20.13], [-2.07, -2.93, 22.2], [-4.15, -1.47, 22.2], [-4.18, -5.89, 24.25], [-2.08, -4.44, 24.26], [-1.86, -2.97, 26.3], [-3.95, -1.43, 26.15], [-3.98, -5.28, 27.79], [-1.83, -4.29, 28.45], [-8.28, -17.14, 8.22], [-6.21, -16.0, 7.57], [-6.21, -14.62, 9.67], [-8.28, -13.17, 9.84], [-8.29, -17.54, 11.9], [-6.21, -16.08, 11.81], [-6.22, -14.66, 13.91], [-8.29, -13.19, 13.91], [-4.15, 0.0, 15.98], [-6.22, -16.12, 15.98], [-6.22, -14.66, 18.06], [-8.29, -13.19, 18.06], [-4.15, 0.0, 20.13], [-6.22, -16.12, 20.13], [-6.22, -14.66, 22.2], [-8.29, -13.19, 22.2], [-8.25, -17.47, 24.13], [-6.2, -16.05, 24.29], [-6.22, -14.69, 26.47], [-8.41, -13.42, 26.1], [-8.37, -17.06, 27.61], [-6.3, -16.11, 28.53], [-4.14, -17.14, 8.22], [-10.36, -16.0, 7.57], [-10.36, -14.62, 9.67], [-4.14, -13.17, 9.84], [-4.14, -17.54, 11.9], [-10.36, -16.08, 11.81], [-10.36, -14.66, 13.91], [-4.15, -13.19, 13.91], [0.0, 0.0, 15.98], [-10.36, -16.12, 15.98], [-10.36, -14.66, 18.06], [-4.15, -13.19, 18.06], [0.0, 0.0, 20.13], [-10.36, -16.12, 20.13], [-10.36, -14.66, 22.2], [-4.15, -13.19, 22.2], [-4.2, -17.55, 24.21], [-10.39, -16.15, 24.25], [-10.6, -14.67, 26.29], [-4.26, -13.16, 26.25], [-4.15, -17.41, 28.35], [-10.35, -15.94, 28.49], [-5.58, -9.93, 48.43], [-7.3, -12.67, 47.53], [-8.4, -8.38, 47.57], [-2.0, -6.44, 46.48], [-9.34, -10.9, 46.43], [-3.43, -9.14, 45.64], [-4.39, -4.77, 45.6], [-5.31, -12.13, 44.77], [-6.37, -7.63, 44.83], [-9.34, -6.23, 43.74], [-8.3, -10.61, 43.74], [-2.34, -8.85, 42.82], [-3.37, -4.45, 42.82], [-3.56, -11.52, 41.84], [-4.6, -7.12, 41.84], [-7.55, -5.63, 40.96], [-6.51, -10.03, 40.96], [-9.46, -8.54, 40.08], [-2.2, -4.15, 40.08], [-10.69, -11.21, 39.11], [-3.43, -6.82, 39.11], [-5.69, -5.09, 38.13], [-4.66, -9.48, 38.13], [-7.61, -8.0, 37.25], [-6.57, -12.39, 37.25], [-9.52, -10.9, 36.37], [-2.26, -6.51, 36.37], [-4.53, -4.7, 35.36], [-3.46, -9.17, 35.4], [-5.75, -7.33, 34.54], [-4.6, -11.78, 34.4], [-7.58, -10.45, 33.54], [-8.85, -5.81, 33.61], [-3.55, -4.31, 32.52], [-2.15, -8.68, 32.76], [-4.61, -7.11, 31.89], [-3.33, -11.3, 31.69], [-5.52, -9.62, 31.09], [-7.04, -5.7, 30.95], [-8.45, -8.54, 29.94], [-7.66, -1.14, 48.43], [-1.08, -3.88, 47.53], [-6.32, -17.18, 47.57], [-8.22, -15.23, 46.48], [-3.12, -2.11, 46.43], [-5.51, -0.35, 45.64], [-10.61, -13.56, 45.6], [-7.38, -3.34, 44.77], [-4.3, -16.42, 44.83], [-7.27, -15.03, 43.74], [-2.09, -1.82, 43.74], [-4.41, -0.06, 42.82], [-9.59, -13.25, 42.82], [-5.63, -2.72, 41.84], [-10.81, -15.91, 41.84], [-5.48, -14.43, 40.96], [-0.29, -1.24, 40.96], [-7.39, -17.34, 40.08], [-8.42, -12.94, 40.08], [-4.47, -2.42, 39.11], [-9.65, -15.61, 39.11], [-3.62, -13.88, 38.13], [-6.73, -0.69, 38.13], [-5.54, -16.79, 37.25], [-8.64, -3.6, 37.25], [-3.3, -2.11, 36.37], [-8.48, -15.3, 36.37], [-10.71, -13.56, 35.32], [-5.58, -0.31, 35.28], [-11.96, -16.14, 34.28], [-6.87, -2.98, 34.41], [-1.56, -1.44, 33.55], [-6.57, -14.84, 32.79], [-9.51, -13.29, 32.62], [-4.59, -0.21, 32.44], [-10.82, -15.78, 31.46], [-6.05, -2.91, 31.57], [-8.04, -0.87, 30.79], [-4.42, -13.68, 30.43], [-2.82, -1.68, 29.88]], "relaxed_positions_A": [[-8.28, -11.28, 8.22], [-6.21, -10.13, 7.57], [-6.21, -8.76, 9.67], [-8.28, -7.31, 9.84], [-8.29, -11.68, 11.9], [-6.21, -10.21, 11.81], [-6.22, -8.79, 13.91], [-8.29, -7.33, 13.91], [-8.29, -11.72, 15.98], [-6.22, -10.26, 15.98], [-6.22, -8.79, 18.06], [-8.29, -7.33, 18.06], [-8.29, -11.72, 20.13], [-6.22, -10.26, 20.13], [-6.22, -8.79, 22.2], [-8.29, -7.33, 22.2], [-8.28, -11.69, 24.24], [-6.22, -10.22, 24.25], [-6.34, -8.81, 26.38], [-8.32, -7.2, 26.63], [-8.82, -11.66, 27.77], [-6.66, -10.54, 28.1], [-8.28, -5.42, 8.22], [-6.21, -4.27, 7.57], [-6.21, -2.9, 9.67], [-8.28, -1.44, 9.84], [-8.29, -5.81, 11.9], [-6.21, -4.35, 11.81], [-6.22, -2.93, 13.91], [-8.29, -1.47, 13.91], [-8.29, -5.86, 15.98], [-6.22, -4.4, 15.98], [-6.22, -2.93, 18.06], [-8.29, -1.47, 18.06], [-8.29, -5.86, 20.13], [-6.22, -4.4, 20.13], [-6.22, -2.93, 22.2], [-8.29, -1.47, 22.2], [-8.31, -5.96, 24.37], [-6.25, -4.42, 24.29], [-6.13, -2.72, 26.18], [-8.22, -1.35, 26.32], [-7.78, -5.3, 28.46], [-5.77, -3.7, 28.47], [-4.14, -11.28, 8.22], [-10.36, -10.13, 7.57], [-2.07, -8.76, 9.67], [-4.14, -7.31, 9.84], [-4.14, -11.68, 11.9], [-10.36, -10.21, 11.81], [-2.07, -8.79, 13.91], [-4.15, -7.33, 13.91], [-4.15, -11.72, 15.98], [-10.36, -10.26, 15.98], [-2.07, -8.79, 18.06], [-4.15, -7.33, 18.06], [-4.15, -11.72, 20.13], [-10.36, -10.26, 20.13], [-2.07, -8.79, 22.2], [-4.15, -7.33, 22.2], [-4.12, -11.66, 24.24], [-10.33, -10.16, 24.39], [-2.14, -8.79, 26.59], [-4.23, -7.31, 26.42], [-4.61, -11.93, 28.49], [-2.46, -10.41, 28.61], [-4.14, -5.42, 8.22], [-2.06, -4.27, 7.57], [-2.07, -2.9, 9.67], [-4.14, -1.44, 9.84], [-4.14, -5.81, 11.9], [-2.07, -4.35, 11.81], [-2.07, -2.93, 13.91], [-4.15, -1.47, 13.91], [-4.15, -5.86, 15.98], [-2.07, -4.4, 15.98], [-2.07, -2.93, 18.06], [-4.15, -1.47, 18.06], [-4.15, -5.86, 20.13], [-2.07, -4.4, 20.13], [-2.07, -2.93, 22.2], [-4.15, -1.47, 22.2], [-4.17, -5.89, 24.27], [-2.07, -4.45, 24.24], [-1.87, -2.95, 26.27], [-3.95, -1.43, 26.16], [-3.99, -5.3, 27.87], [-1.8, -4.3, 28.39], [-8.28, -17.14, 8.22], [-6.21, -16.0, 7.57], [-6.21, -14.62, 9.67], [-8.28, -13.17, 9.84], [-8.29, -17.54, 11.9], [-6.21, -16.08, 11.81], [-6.22, -14.66, 13.91], [-8.29, -13.19, 13.91], [-4.15, 0.0, 15.98], [-6.22, -16.12, 15.98], [-6.22, -14.66, 18.06], [-8.29, -13.19, 18.06], [-4.15, 0.0, 20.13], [-6.22, -16.12, 20.13], [-6.22, -14.66, 22.2], [-8.29, -13.19, 22.2], [-8.24, -17.48, 24.15], [-6.2, -16.05, 24.28], [-6.21, -14.7, 26.48], [-8.41, -13.43, 26.11], [-8.37, -17.08, 27.67], [-6.29, -16.13, 28.53], [-4.14, -17.14, 8.22], [-10.36, -16.0, 7.57], [-10.36, -14.62, 9.67], [-4.14, -13.17, 9.84], [-4.14, -17.54, 11.9], [-10.36, -16.08, 11.81], [-10.36, -14.66, 13.91], [-4.15, -13.19, 13.91], [0.0, 0.0, 15.98], [-10.36, -16.12, 15.98], [-10.36, -14.66, 18.06], [-4.15, -13.19, 18.06], [0.0, 0.0, 20.13], [-10.36, -16.12, 20.13], [-10.36, -14.66, 22.2], [-4.15, -13.19, 22.2], [-4.19, -17.55, 24.22], [-10.38, -16.15, 24.25], [-10.59, -14.68, 26.32], [-4.25, -13.16, 26.26], [-4.13, -17.45, 28.39], [-10.36, -15.94, 28.51], [-5.63, -9.96, 48.36], [-7.34, -12.7, 47.46], [-8.44, -8.4, 47.5], [-2.05, -6.46, 46.41], [-9.39, -10.93, 46.36], [-3.48, -9.17, 45.57], [-4.44, -4.79, 45.53], [-5.36, -12.16, 44.7], [-6.42, -7.65, 44.76], [-9.38, -6.25, 43.67], [-8.35, -10.63, 43.67], [-2.38, -8.87, 42.75], [-3.42, -4.48, 42.75], [-3.61, -11.54, 41.78], [-4.64, -7.14, 41.78], [-7.59, -5.66, 40.89], [-6.56, -10.05, 40.89], [-9.5, -8.56, 40.01], [-2.25, -4.17, 40.01], [-10.73, -11.23, 39.04], [-3.48, -6.84, 39.04], [-5.74, -5.11, 38.07], [-4.7, -9.5, 38.07], [-7.65, -8.02, 37.18], [-6.62, -12.41, 37.18], [-9.56, -10.93, 36.3], [-2.31, -6.53, 36.3], [-4.55, -4.72, 35.36], [-3.48, -9.18, 35.39], [-5.78, -7.37, 34.54], [-4.64, -11.79, 34.39], [-7.61, -10.44, 33.51], [-8.87, -5.83, 33.59], [-3.55, -4.34, 32.51], [-2.17, -8.7, 32.73], [-4.64, -7.16, 31.96], [-3.38, -11.32, 31.78], [-5.54, -9.64, 31.06], [-7.02, -5.72, 30.97], [-8.45, -8.55, 29.96], [-7.7, -1.16, 48.36], [-1.12, -3.9, 47.46], [-6.37, -17.2, 47.5], [-8.26, -15.25, 46.41], [-3.17, -2.13, 46.36], [-5.55, -0.37, 45.57], [-10.65, -13.58, 45.53], [-7.43, -3.36, 44.7], [-4.34, -16.44, 44.76], [-7.31, -15.05, 43.67], [-2.13, -1.84, 43.67], [-4.45, -0.08, 42.75], [-9.64, -13.27, 42.75], [-5.68, -2.75, 41.78], [-10.86, -15.94, 41.78], [-5.52, -14.45, 40.89], [-0.34, -1.26, 40.89], [-7.43, -17.36, 40.01], [-8.47, -12.96, 40.01], [-4.51, -2.44, 39.04], [-9.7, -15.63, 39.04], [-3.67, -13.9, 38.07], [-6.77, -0.71, 38.07], [-5.58, -16.81, 37.18], [-8.69, -3.62, 37.18], [-3.35, -2.13, 36.3], [-8.53, -15.32, 36.3], [-10.74, -13.57, 35.31], [-5.6, -0.32, 35.27], [-11.98, -16.15, 34.25], [-6.89, -3.0, 34.39], [-1.57, -1.45, 33.54], [-6.59, -14.82, 32.85], [-9.51, -13.29, 32.62], [-4.59, -0.21, 32.42], [-10.82, -15.77, 31.52], [-6.03, -2.92, 31.64], [-8.01, -0.88, 30.81], [-4.42, -13.69, 30.45], [-2.79, -1.74, 29.91]], "largest_force_eV_per_A": 0.062}, "notes_on_the_results": {"warnings": ["RbPrSe₂'s bare levels, and so the dipole, are those of its partly filled plane, and may be far from a real surface's. So may the line-up, where the crystals hardly bond.", "The joined cell has rearranged, moving an atom of Rb in RbPrSe₂ by 2.2 Å, and another search could end elsewhere."]}, "run_times": ["structure search with the learned potential PET-MAD and D3 (212 atoms): 494 s on 16 vCPUs (AMD EPYC).", "r²SCAN+rVV10 potentials and edges of a bulk crystal in our DFT code, 2 runs (2 to 4 atoms): 6 to 13 s each on 16 vCPUs (AMD EPYC, Intel Xeon).", "HSE06 band edges of a bulk crystal in our DFT code (2 atoms): 7 s on 16 vCPUs (Intel Xeon).", "HSE06 band edges of a bulk crystal in our DFT code (4 atoms): 21 s on 16 vCPUs (AMD EPYC).", "r²SCAN+rVV10 relaxation of a slab in our DFT code, 3 runs (80 to 212 atoms): 97 to 1,366 s each on 16 vCPUs (Intel Xeon).", "r²SCAN+rVV10 single point of a slab in our DFT code (212 atoms): 473 s on 60 vCPUs (Intel Xeon).", "r²SCAN+rVV10 single point of a slab in our DFT code, 2 runs (80 to 132 atoms): 111 to 138 s each on 16 vCPUs (Intel Xeon)."]}